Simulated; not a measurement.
{"formula": "La2Mn12P7", "space_group": "P-6", "property": "orbital make-up of the electronic states", "method": {"name": "r²SCAN, with Löwdin's projections of the states", "program": "our DFT code", "known_error": "In our tests on 61 crystals, our DFT code and VASP agreed within 0.05 eV on a centre and 1 point on a share nine times in ten, but another choice of orbitals often changes a share by 10 to 60% of itself, and typically moves a centre by 0.1 eV, or by 0.3 for an early metal's d and 0.7 for a metal's p."}, "notes": ["Our DFT code projects the states on free atoms' orbitals, made orthogonal by Löwdin's method, and our own script averages over energy, so counts and shares are approximate.", "A shell's centre is the mean energy of the middle 80% of its filled states, over all its element's atoms, and its marks are the means around their 10% and 90% points. Its count includes its share of the bonds, so a formally empty shell has one too.", "Energies are from the Fermi level, and states are counted down to −12 eV, or −17 for La 5d and P 3p. A shell may have gaps between its marks, so its centre is a mean and needn't be a level. Weight in a distant band can pull a mark far out, and the centre too.", "Densities of states are of both spins, and are converged to about 5%, except beside narrow peaks and in dips. Those at the Fermi level are averaged over about 0.1 eV, so beside a steep edge they take in its tail.", "The rest of the states lies in shells that aren't named, such as most elements' outer s, or in no orbital, as between the atoms. Most metals' empty p shells aren't projected on, so their neighbours' counts and shares take in part of that weight.", "The d shell of La is wide enough to take in part of the neighbours' states, so its weight in the filled states and at the Fermi level can be too high.", "The f shell of La is empty in the free atom, so its count is mixed in from other states, and its weight in the filled states and at the Fermi level depends much on the projection.", "The remaining notes are on the crystal's structure and ground state.", "A non-collinear magnetic order, of which none was calculated, may be lower.", "r²SCAN can give a metal moments that are too large, or that the real one lacks, and can choose the wrong order.", "r²SCAN's large moments on Mn made several metals' volumes over 5% too large in our tests."], "caution": "The crystal's structure or ground state is in some doubt; see the notes after the results.", "values": {"filled_shells": {"La 5d": {"electrons_per_atom": 2.6, "centre_eV": -3.26, "lower_mark_eV": null, "upper_mark_eV": -0.5}, "La 4f": {"electrons_per_atom": 0.2, "centre_eV": -2.24, "lower_mark_eV": -5.8, "upper_mark_eV": -0.3}, "Mn 3d": {"electrons_per_atom": 5.7, "centre_eV": -2.91, "lower_mark_eV": -5.1, "upper_mark_eV": -0.9}, "P 3p": {"electrons_per_atom": 4.0, "centre_eV": -4.59, "lower_mark_eV": -6.5, "upper_mark_eV": -1.7}}, "states_at_the_fermi_level_per_eV_per_atom": 0.55, "mean_states_per_eV_per_atom_in_ranges_from_the_fermi_level": {"−1.5 to 0 eV": 0.57, "−0.3 to 0 eV": 0.53, "0 to 0.3 eV": 0.57, "0 to 1.5 eV": 0.7}, "shares_at_the_fermi_level_percent": {"Mn 3d": 71, "La 5d": 9, "P 3p": 5, "La 4f": 2, "the rest": 13}, "states_at_the_fermi_level_per_eV_per_atom_of_its_element": {"La 5d": 0.51, "La 4f": 0.11, "Mn 3d": 0.68, "P 3p": 0.086}}, "structure": {"cell": {"a": 9.817, "c": 3.789}, "sites": [["La", "1a", 0, 0, 0], ["La", "1d", "1/3", "2/3", 0.5], ["Mn", "3j", 0.097, 0.3826, 0], ["Mn", "3j", 0.3947, 0.2155, 0], ["Mn", "3k", 0.0478, 0.7624, 0.5], ["Mn", "3k", 0.5416, 0.1087, 0.5], ["P", "1e", "2/3", "1/3", 0], ["P", "3j", 0.0763, 0.6224, 0], ["P", "3k", 0.2571, 0.0447, 0.5]], "relaxed_in": "r²SCAN", "starting_structure": "a guess, made by putting other elements into another crystal's structure, and relaxing or resizing it with learned potentials"}, "ground_state": {"method": "r²SCAN", "program": "our DFT code", "energy_above_hull_meV_per_atom": 24, "magnetic_order": "antiferromagnetic"}, "notes_on_the_results": {"notes": ["Part of La 5d lies far down, among the s bands, which pull its lower mark down to −9.4 eV, so that isn't given as a value.", "Within 1.5 eV of the Fermi level the density of states, per eV and atom and averaged over about 0.1 eV, is highest (1.03) at the upper end of that range. Within 1.5 eV of the Fermi level it is lowest (0.41) at −0.75 eV.", "The remaining notes are on the crystal's structure and ground state.", "In its magnetic order, a distortion strains the crystal by up to 0.3% and shifts atoms by up to 0.03 Å, which is averaged out in the structure that is given."]}, "run_times": {"this_property": ["Our DFT code, r²SCAN single point with density of states (42 atoms, 108 k-points, 476-point k-mesh for the density of states, spin-polarised): 22 min on 16 vCPUs (AMD EPYC)."]}}